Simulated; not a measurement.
{"material": "P6₃mc GaN(10-10) on P2/c ScNbO₄(010)", "family": "junctions of semiconductors and insulators", "design": {"substrate": "ScNbO4", "film": "GaN", "fit": 1}, "method": "One abrupt interface between two stoichiometric slabs in vacuum, at 0 K, with the film strained to the substrate. Indices are on the axes of each space group's standard setting. Each crystal was relaxed beforehand in r²SCAN+rVV10 in VASP. The learned potential PET-MAD ranked its faces and endings, and with D3 chose the arrangement, and but for magnetic metals and some other magnets set the film's thinning and inner displacements and each slab's far face, which DFT holds as they are. r²SCAN+rVV10 in our DFT code (PAW, 480 eV, dipole correction) relaxed up to 6 Å on each side of the interface, and the same atoms of each slab alone, for up to three pairs of endings. The values are those of the pair with the highest work of separation less the cost of its two cuts, which is the potential's less what the bare slabs gain in DFT. Band edges are those of the unstrained bulk crystals in HSE06, plus any spin–orbit shift from r²SCAN in VASP, lined up by the atoms' potentials in each slab's middle, and followed to the interface along any field there.", "check_against_measurements": {"summary": "The valence offsets were compared with published measurements on 103 pairs, whatever face was measured, and the conduction offsets on 40, many of them derived from measured gaps. They were 0.91 and 0.93 eV off (root mean square). Half of the valence offsets were within 0.38 eV, but 19 missed by over 1 eV, and the worst by 3.9 eV. Sorted afterwards, those with a face that is said to be made neutral by a partly filled plane, or with a warning of a field, did no better than predicting no change, and those with a gap of over 6 eV were about 1.2 eV off. The work and the dipole are unchecked. About a fifth of the library was added after this comparison: most of its magnets, ordered alloys and semimetals, every crystal of over 24 atoms, and those with Pr, Nd or a noble gas.", "properties": {"valence offset": {"bar": "missed, with a mean error in a change of 0.92 eV, against a bar of 0.35 and 1.76 for predicting no change", "least_change_taken_as_resolved": "0.95 eV"}, "conduction offset": {"bar": "missed, with a mean error in a change of 0.70 eV, against a bar of 0.35 and 1.42 for predicting no change", "least_change_taken_as_resolved": "0.95 eV"}}}, "warnings": ["Nothing tests how far the two crystals would react in time, or whether this interface could be grown. Other faces, endings or oxygen contents can give very different values."], "substrate": {"formula": "ScNbO4", "space_group": "P2/c", "lattice_lengths_A": [4.818, 5.673, 5.089], "face": "(010)", "cells_in_the_ending": 1, "outer_planes_before_relaxing": "O₂, Sc at 0.4 Å, Nb at 1.2 Å, O₂ at 1.6 Å", "on_the_relaxed_bare_face": "each element's outermost atom lies at a depth of 0.0 Å for O, 0.6 Å for Sc and 1.1 Å for Nb", "hse06_gap_eV": 5.14, "r2scan_rvv10_gap_without_spin_orbit_coupling_eV": 4.0, "spin_orbit_coupling_included": true, "bare_ionisation_energy_eV": 8.05, "bare_electron_affinity_eV": 2.92}, "film": {"formula": "GaN", "space_group": "P6_3mc", "lattice_lengths_A": [3.182, 3.182, 5.183], "face": "(10-10)", "cells_in_the_ending": 1, "outer_planes_before_relaxing": "GaN, GaN at 0.9 Å, GaN at 2.8 Å", "on_the_relaxed_bare_face": "each element's outermost atom lies at a depth of 0.0 Å for N and 0.2 Å for Ga", "note": "The lattice lengths are the unstrained crystal's, and the bare levels the strained film's.", "hse06_gap_eV": 3.2, "r2scan_rvv10_gap_without_spin_orbit_coupling_eV": 2.32, "spin_orbit_coupling_included": true, "bare_ionisation_energy_eV": 6.52, "bare_electron_affinity_eV": 3.32}, "fit": "3 cells of GaN(10-10) on 2 of ScNbO₄(010), with [0001] along [001], in 49.0 Å² and 180 atoms; the film is strained by +1.2% and −2.1% in the plane and +0.2% along its normal", "values": {"valence_offset_eV": 2.14, "conduction_offset_eV": 0.21, "work_of_separation_J_per_m2": 1.82, "shortest_distance_across_A": 1.97, "interface_dipole_eV": 0.61, "alignment": "staggered (type II), with the lower conduction edge in ScNbO₄ and the higher valence edge in GaN"}, "standard_errors": {}, "definitions": {"valence_offset_eV": "The film's valence edge less the substrate's.", "conduction_offset_eV": "The film's conduction edge less the substrate's.", "work_of_separation_J_per_m2": "The energy to part the interface into two relaxed slabs, with the film still strained.", "shortest_distance_across_A": "The shortest distance between an atom of the substrate and one of the film.", "interface_dipole_eV": "How far joining raises the film's levels against the substrate's, from where a common vacuum level puts them."}, "search": ["the learned potential PET-MAD, with D3's dispersion, relaxed 32 placings, and has a work of separation of 1.80 J/m² for this one", "ScNbO₄ ends, before relaxing and in one cell of its face, in O₂, Sc at 0.4 Å, Nb at 1.2 Å, O₂ at 1.6 Å", "GaN ends, before relaxing and in one cell of its face, in GaN, GaN at 0.9 Å, GaN at 2.8 Å"], "other_endings": [], "bonding": "shortest distance across 1.97 Å (Ga–O, the film's atom first); contacts within 1.17 times their covalent radii and 0.7 Å of both atoms' shortest: Ga–O 6.1 per nm² at 1.97–2.01 Å, N–Sc 6.1 per nm² at 2.16–2.54 Å, Ga–Sc 2.0 per nm² at 2.93 Å", "structure": {"cell_A": [[0.102, 5.088, 0.0], [-9.635, 0.0, 0.0], [0.0, 0.0, 53.76]], "symbols": "O O Sc Nb O O O O Nb Sc O O O O Sc Nb O O O O Nb Sc O O O O Sc Nb O O O O Nb Sc O O O O Sc Nb O O O O Nb Sc O O O O Sc Nb O O O O Nb Sc O O O O Sc Nb O O O O Nb Sc O O O O Sc Nb O O O O Nb Sc O O O O Sc Nb O O O O Nb Sc O O Ga N Ga N Ga N Ga N Ga N Ga N Ga N Ga N Ga N Ga N Ga N Ga N Ga N Ga N Ga N Ga N Ga N Ga N Ga N Ga N Ga N Ga N Ga N Ga N Ga N Ga N Ga N Ga N Ga N Ga N Ga N Ga N Ga N Ga N Ga N Ga N Ga N Ga N Ga N Ga N Ga N Ga N", "substrate_atoms": 96, "positions_from_the_learned_potential_A": [[-3.47, 4.84, 6.6], [-1.2, 2.81, 6.6], [-4.8, 1.28, 7.26], [-2.34, 3.82, 7.67], [-3.46, 2.3, 8.24], [-1.32, 0.25, 8.24], [-1.28, 2.81, 9.38], [-3.4, 4.83, 9.38], [-2.38, 1.28, 9.88], [-9.56, 3.82, 10.57], [-1.13, 0.46, 11.01], [-3.64, 2.09, 11.01], [-3.59, 4.61, 12.27], [-1.08, 3.02, 12.27], [-4.79, 1.27, 12.66], [-2.33, 3.82, 13.42], [-3.42, 2.23, 13.86], [-1.35, 0.31, 13.86], [-1.3, 2.86, 15.05], [-3.37, 4.78, 15.05], [-2.38, 1.27, 15.5], [0.08, 3.82, 16.26], [-1.13, 0.47, 16.65], [-3.64, 2.07, 16.65], [-3.59, 4.61, 17.94], [-1.08, 3.02, 17.94], [-4.79, 1.27, 18.33], [-2.33, 3.82, 19.09], [-3.42, 2.23, 19.54], [-1.35, 0.31, 19.54], [-1.3, 2.86, 20.73], [-3.37, 4.78, 20.73], [-2.38, 1.27, 21.17], [0.08, 3.82, 21.93], [-1.13, 0.47, 22.33], [-3.64, 2.07, 22.33], [-3.59, 4.62, 23.61], [-1.07, 3.03, 23.6], [-4.78, 1.26, 23.98], [-2.29, 3.87, 24.76], [-3.42, 2.28, 25.15], [-1.35, 0.38, 25.15], [-1.26, 2.96, 26.42], [-3.36, 4.8, 26.41], [-2.4, 1.37, 26.75], [0.03, 3.81, 27.84], [-1.17, 0.61, 27.98], [-3.6, 2.15, 27.87], [-8.29, 4.84, 6.6], [-6.02, 2.81, 6.6], [0.02, 1.28, 7.26], [-7.16, 3.82, 7.67], [-8.27, 2.3, 8.24], [-6.14, 0.25, 8.24], [-6.09, 2.81, 9.38], [-8.21, 4.83, 9.38], [-7.2, 1.28, 9.88], [-4.74, 3.82, 10.57], [-5.95, 0.46, 11.01], [-8.45, 2.09, 11.01], [-8.4, 4.61, 12.27], [-5.9, 3.02, 12.27], [0.03, 1.27, 12.66], [-7.15, 3.82, 13.42], [-8.24, 2.23, 13.86], [-6.17, 0.31, 13.86], [-6.11, 2.86, 15.05], [-8.19, 4.78, 15.05], [-7.2, 1.27, 15.5], [-4.74, 3.82, 16.26], [-5.95, 0.47, 16.65], [-8.45, 2.07, 16.65], [-8.4, 4.61, 17.94], [-5.9, 3.02, 17.94], [0.03, 1.27, 18.33], [-7.15, 3.82, 19.09], [-8.24, 2.23, 19.54], [-6.17, 0.31, 19.54], [-6.11, 2.86, 20.73], [-8.19, 4.78, 20.73], [-7.2, 1.27, 21.17], [-4.74, 3.82, 21.93], [-5.95, 0.47, 22.33], [-8.45, 2.07, 22.33], [-8.42, 4.6, 23.64], [-5.92, 3.0, 23.62], [0.02, 1.28, 23.95], [-7.16, 3.79, 24.77], [-8.25, 2.17, 25.22], [-6.18, 0.27, 25.2], [-6.17, 2.88, 26.43], [-8.22, 4.68, 26.5], [-7.26, 1.22, 26.79], [-4.76, 3.8, 27.51], [-5.88, 0.6, 27.92], [-8.42, 1.86, 28.11], [-6.62, 3.16, 46.89], [-6.66, 1.37, 47.16], [-5.06, 0.79, 46.34], [-5.01, 3.95, 46.27], [-5.01, 3.31, 44.37], [-5.05, 1.38, 44.42], [-3.45, 0.79, 43.51], [-3.4, 3.94, 43.5], [-6.61, 3.32, 41.66], [-6.66, 1.39, 41.66], [-5.06, 0.78, 40.74], [-5.0, 3.93, 40.74], [-5.01, 3.32, 38.9], [-5.06, 1.39, 38.89], [-3.45, 0.78, 37.98], [-3.4, 3.93, 37.98], [-6.61, 3.32, 36.13], [-6.66, 1.39, 36.13], [-5.06, 0.78, 35.22], [-5.0, 3.93, 35.22], [-5.01, 3.33, 33.34], [-5.05, 1.38, 33.37], [-3.46, 0.75, 32.45], [-3.39, 3.9, 32.42], [-6.66, 3.39, 30.5], [-6.68, 1.44, 30.62], [-5.12, 0.72, 29.76], [-4.97, 3.89, 29.67], [-0.2, 3.16, 46.89], [-0.24, 1.37, 47.16], [-8.27, 0.79, 46.34], [-8.22, 3.95, 46.27], [-8.22, 3.31, 44.37], [-8.27, 1.38, 44.42], [-6.66, 0.79, 43.51], [-6.61, 3.94, 43.5], [-0.19, 3.32, 41.66], [-0.24, 1.39, 41.66], [-8.27, 0.78, 40.74], [-8.22, 3.93, 40.74], [-8.22, 3.32, 38.9], [-8.27, 1.39, 38.89], [-6.67, 0.78, 37.98], [-6.61, 3.93, 37.98], [-0.19, 3.32, 36.13], [-0.24, 1.39, 36.13], [-8.27, 0.78, 35.22], [-8.22, 3.93, 35.22], [-8.19, 3.33, 33.38], [-8.25, 1.4, 33.39], [-6.67, 0.79, 32.47], [-6.61, 3.94, 32.41], [-0.2, 3.34, 30.74], [-0.26, 1.42, 30.72], [-8.32, 0.85, 29.83], [-8.32, 4.05, 29.67], [-3.41, 3.16, 46.89], [-3.45, 1.37, 47.16], [-1.84, 0.79, 46.34], [-1.8, 3.95, 46.27], [-1.8, 3.31, 44.37], [-1.84, 1.38, 44.42], [-0.24, 0.79, 43.51], [-0.19, 3.94, 43.5], [-3.4, 3.32, 41.66], [-3.45, 1.39, 41.66], [-1.85, 0.78, 40.74], [-1.79, 3.93, 40.74], [-1.8, 3.32, 38.9], [-1.84, 1.39, 38.89], [-0.24, 0.78, 37.98], [-0.19, 3.93, 37.98], [-3.4, 3.32, 36.13], [-3.45, 1.39, 36.13], [-1.85, 0.78, 35.22], [-1.79, 3.93, 35.22], [-1.82, 3.32, 33.38], [-1.87, 1.38, 33.38], [-0.24, 0.78, 32.53], [-0.18, 3.94, 32.55], [-3.36, 3.26, 30.52], [-3.46, 1.32, 30.57], [-1.8, 0.63, 29.84], [-1.7, 3.83, 29.72]], "relaxed_positions_A": [[-3.47, 4.84, 6.6], [-1.2, 2.81, 6.6], [-4.8, 1.28, 7.26], [-2.34, 3.82, 7.67], [-3.46, 2.3, 8.24], [-1.32, 0.25, 8.24], [-1.28, 2.81, 9.38], [-3.4, 4.83, 9.38], [-2.38, 1.28, 9.88], [-9.56, 3.82, 10.57], [-1.13, 0.46, 11.01], [-3.64, 2.09, 11.01], [-3.59, 4.61, 12.27], [-1.08, 3.02, 12.27], [-4.79, 1.27, 12.66], [-2.33, 3.82, 13.42], [-3.42, 2.23, 13.86], [-1.35, 0.31, 13.86], [-1.3, 2.86, 15.05], [-3.37, 4.78, 15.05], [-2.38, 1.27, 15.5], [0.08, 3.82, 16.26], [-1.13, 0.47, 16.65], [-3.64, 2.07, 16.65], [-3.59, 4.61, 17.94], [-1.08, 3.02, 17.94], [-4.79, 1.27, 18.33], [-2.33, 3.82, 19.09], [-3.42, 2.23, 19.54], [-1.35, 0.31, 19.54], [-1.3, 2.86, 20.73], [-3.37, 4.78, 20.73], [-2.38, 1.27, 21.17], [0.08, 3.82, 21.93], [-1.13, 0.47, 22.33], [-3.64, 2.07, 22.33], [-3.59, 4.62, 23.61], [-1.07, 3.03, 23.6], [-4.79, 1.26, 24.0], [-2.3, 3.86, 24.77], [-3.42, 2.27, 25.15], [-1.36, 0.38, 25.15], [-1.26, 2.96, 26.42], [-3.36, 4.79, 26.42], [-2.4, 1.36, 26.77], [0.04, 3.8, 27.86], [-1.16, 0.61, 27.99], [-3.62, 2.13, 27.88], [-8.29, 4.84, 6.6], [-6.02, 2.81, 6.6], [0.02, 1.28, 7.26], [-7.16, 3.82, 7.67], [-8.27, 2.3, 8.24], [-6.14, 0.25, 8.24], [-6.09, 2.81, 9.38], [-8.21, 4.83, 9.38], [-7.2, 1.28, 9.88], [-4.74, 3.82, 10.57], [-5.95, 0.46, 11.01], [-8.45, 2.09, 11.01], [-8.4, 4.61, 12.27], [-5.9, 3.02, 12.27], [0.03, 1.27, 12.66], [-7.15, 3.82, 13.42], [-8.24, 2.23, 13.86], [-6.17, 0.31, 13.86], [-6.11, 2.86, 15.05], [-8.19, 4.78, 15.05], [-7.2, 1.27, 15.5], [-4.74, 3.82, 16.26], [-5.95, 0.47, 16.65], [-8.45, 2.07, 16.65], [-8.4, 4.61, 17.94], [-5.9, 3.02, 17.94], [0.03, 1.27, 18.33], [-7.15, 3.82, 19.09], [-8.24, 2.23, 19.54], [-6.17, 0.31, 19.54], [-6.11, 2.86, 20.73], [-8.19, 4.78, 20.73], [-7.2, 1.27, 21.17], [-4.74, 3.82, 21.93], [-5.95, 0.47, 22.33], [-8.45, 2.07, 22.33], [-8.42, 4.6, 23.64], [-5.92, 3.0, 23.62], [0.02, 1.28, 23.97], [-7.17, 3.78, 24.78], [-8.24, 2.17, 25.21], [-6.19, 0.27, 25.19], [-6.17, 2.87, 26.43], [-8.23, 4.67, 26.5], [-7.25, 1.22, 26.79], [-4.76, 3.79, 27.53], [-5.89, 0.59, 27.92], [-8.42, 1.86, 28.11], [-6.6, 3.16, 46.9], [-6.64, 1.37, 47.17], [-5.04, 0.79, 46.36], [-4.99, 3.95, 46.28], [-5.0, 3.3, 44.38], [-5.04, 1.37, 44.43], [-3.44, 0.79, 43.53], [-3.39, 3.93, 43.52], [-6.6, 3.32, 41.67], [-6.65, 1.38, 41.67], [-5.04, 0.78, 40.75], [-4.99, 3.93, 40.75], [-4.99, 3.32, 38.91], [-5.04, 1.38, 38.91], [-3.44, 0.78, 37.99], [-3.38, 3.93, 37.99], [-6.6, 3.32, 36.15], [-6.65, 1.38, 36.14], [-5.04, 0.78, 35.23], [-4.99, 3.93, 35.23], [-4.99, 3.33, 33.35], [-5.03, 1.38, 33.37], [-3.44, 0.75, 32.46], [-3.38, 3.9, 32.43], [-6.64, 3.39, 30.51], [-6.66, 1.45, 30.63], [-5.1, 0.72, 29.77], [-4.95, 3.9, 29.68], [-0.18, 3.16, 46.9], [-0.22, 1.37, 47.17], [-8.25, 0.79, 46.36], [-8.21, 3.95, 46.28], [-8.21, 3.3, 44.38], [-8.25, 1.37, 44.43], [-6.65, 0.79, 43.53], [-6.6, 3.93, 43.52], [-0.18, 3.32, 41.67], [-0.22, 1.38, 41.67], [-8.26, 0.78, 40.75], [-8.2, 3.93, 40.75], [-8.21, 3.32, 38.91], [-8.25, 1.38, 38.91], [-6.65, 0.78, 37.99], [-6.6, 3.93, 37.99], [-0.18, 3.32, 36.15], [-0.22, 1.38, 36.14], [-8.26, 0.78, 35.23], [-8.2, 3.93, 35.23], [-8.17, 3.33, 33.39], [-8.24, 1.4, 33.4], [-6.65, 0.79, 32.48], [-6.6, 3.94, 32.42], [-0.17, 3.34, 30.74], [-0.24, 1.41, 30.73], [-8.3, 0.85, 29.83], [-8.3, 4.05, 29.67], [-3.39, 3.16, 46.9], [-3.43, 1.37, 47.17], [-1.83, 0.79, 46.36], [-1.78, 3.95, 46.28], [-1.78, 3.3, 44.38], [-1.83, 1.37, 44.43], [-0.22, 0.79, 43.53], [-0.17, 3.93, 43.52], [-3.39, 3.32, 41.67], [-3.43, 1.38, 41.67], [-1.83, 0.78, 40.75], [-1.78, 3.93, 40.75], [-1.78, 3.32, 38.91], [-1.83, 1.38, 38.91], [-0.23, 0.78, 37.99], [-0.17, 3.93, 37.99], [-3.39, 3.32, 36.15], [-3.43, 1.38, 36.14], [-1.83, 0.78, 35.23], [-1.78, 3.93, 35.23], [-1.8, 3.32, 33.39], [-1.85, 1.38, 33.39], [-0.22, 0.78, 32.55], [-0.16, 3.94, 32.56], [-3.33, 3.26, 30.53], [-3.44, 1.32, 30.58], [-1.78, 0.63, 29.85], [-1.68, 3.83, 29.72]], "largest_force_eV_per_A": 0.014}, "run_times": ["structure search with the learned potential PET-MAD and D3 (180 atoms): 306 s on 16 vCPUs (Intel Xeon).", "r²SCAN+rVV10 potentials and edges of a bulk crystal in our DFT code, 2 runs (4 to 12 atoms): 5 to 6 s each on 16 vCPUs (AMD EPYC, Intel Xeon).", "HSE06 band edges of a bulk crystal in our DFT code, 2 runs (4 to 12 atoms): 7 to 9 s each on 16 vCPUs (AMD EPYC, Intel Xeon).", "r²SCAN+rVV10 relaxation of a slab in our DFT code, 3 runs (84 to 180 atoms): 40 to 877 s each on 16 vCPUs (AMD EPYC, Intel Xeon).", "r²SCAN+rVV10 single point of a slab in our DFT code, 3 runs (84 to 180 atoms): 20 to 243 s each on 16 vCPUs (AMD EPYC, Intel Xeon)."]}